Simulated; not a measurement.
{"formula": "Ca2Pd3Ge2", "space_group": "Pmma", "property": "orbital make-up of the electronic states", "method": {"name": "r²SCAN, with Löwdin's projections of the states", "program": "our DFT code", "known_error": "In our tests on 61 crystals, our DFT code and VASP agreed within 0.05 eV on a centre and 1 point on a share nine times in ten, but another choice of orbitals often changes a share by 10 to 60% of itself, and typically moves a centre by 0.1 eV, or by 0.3 for an early metal's d and 0.7 for a metal's p."}, "notes": ["Our DFT code projects the states on free atoms' orbitals, made orthogonal by Löwdin's method, and our own script averages over energy, so counts and shares are approximate.", "A shell's centre is the mean energy of the middle 80% of its filled states, over all its element's atoms, and its marks are the means around their 10% and 90% points. Its count includes its share of the bonds, so a formally empty shell has one too.", "Energies are from the Fermi level, and states are counted down to −12 eV, or −17 for Ge 4s and Ge 4p. A shell may have gaps between its marks, so its centre is a mean and needn't be a level. Weight in a distant band can pull a mark far out, and the centre too.", "Densities of states are of both spins, and are converged to about 5%, except beside narrow peaks and in dips. Those at the Fermi level are averaged over about 0.1 eV, so beside a steep edge they take in its tail.", "The rest of the states lies in shells that aren't named, such as most elements' outer s, or in no orbital, as between the atoms. Most metals' empty p shells aren't projected on, so their neighbours' counts and shares take in part of that weight.", "The empty d shell of Ca is projected on for the shares, and not for the counts.", "The d shell of Ca is wide enough to take in part of the neighbours' states, so its weight at the Fermi level can be too high."], "values": {"filled_shells": {"Pd 4d": {"electrons_per_atom": 9.4, "centre_eV": -3.35, "lower_mark_eV": -4.9, "upper_mark_eV": -1.9}, "Ge 4s": {"electrons_per_atom": 1.6, "centre_eV": -8.71, "lower_mark_eV": -9.9, "upper_mark_eV": -2.8}, "Ge 4p": {"electrons_per_atom": 3.3, "centre_eV": -2.76, "lower_mark_eV": -5.2, "upper_mark_eV": -0.4}}, "states_at_the_fermi_level_per_eV_per_atom": 0.41, "mean_states_per_eV_per_atom_in_ranges_from_the_fermi_level": {"−1.5 to 0 eV": 0.44, "−0.3 to 0 eV": 0.46, "0 to 0.3 eV": 0.41, "0 to 1.5 eV": 0.4}, "shares_at_the_fermi_level_percent": {"Ge 4p": 40, "Pd 4d": 29, "Ca 3d": 17, "Ge 4s": 2, "the rest": 12}, "states_at_the_fermi_level_per_eV_per_atom_of_its_element": {"Ca 3d": 0.25, "Pd 4d": 0.28, "Ge 4s": 0.024, "Ge 4p": 0.58}}, "structure": {"cell": {"a": 9.622, "b": 4.204, "c": 7.073}, "sites": [["Ca", "2a", 0, 0, 0], ["Ca", "2f", 0.25, 0.5, 0.3542], ["Pd", "2e", 0.25, 0, 0.7125], ["Pd", "4j", 0.0617, 0.5, 0.6774], ["Ge", "2c", 0, 0, 0.5], ["Ge", "2f", 0.25, 0.5, 0.9259]], "relaxed_in": "r²SCAN", "starting_structure": "a guess, made by putting other elements into another crystal's structure, and relaxing or resizing it with learned potentials"}, "ground_state": {"method": "r²SCAN", "program": "our DFT code", "energy_above_hull_meV_per_atom": 73, "magnetic_order": "none"}, "notes_on_the_results": {"notes": ["Within 1.5 eV of the Fermi level the density of states, per eV and atom and averaged over about 0.1 eV, is highest (0.52) at −0.50 eV. Within 1.5 eV of the Fermi level it is lowest (0.32) at +0.95 eV."]}, "run_times": {"this_property": ["Our DFT code, r²SCAN single point with density of states, 2 runs (14 atoms, 180 k-points, 1,120-point k-mesh for the density of states): 25 to 54 s each on 16 vCPUs.", "Of these, the runs added for the analysis of the shells (methods run: r²SCAN) used 14 vCPU-minutes.", "Of these, the runs added for the analysis of the Fermi level (methods run: r²SCAN) used 6.7 vCPU-minutes.", "A calculation may also rest on runs that weren't added for it."]}}